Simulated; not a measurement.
{"material": "amorphous Al₇₂Si₂₃Y₅ oxide", "family": "silicate, aluminate and oxynitride glasses", "design": {"Al": 72, "Mg": 0, "Sr": 0, "La": 0, "Y": 5, "Sc": 0, "Ta": 0, "Ti": 0, "nitrogen": 0}, "nominal_atomic_percent": {"Al": 27.53, "Si": 8.79, "Y": 1.91, "O": 61.76}, "method": "One small cell of this glass, which a learned potential quenched from the melt. r²SCAN in the DFT code relaxed the atoms without spin, in a cell whose volume the potential had set, and HSE06 was run on the result. A gap lies between a cell's highest filled and lowest empty levels at Γ, so tail and defect states count. The formation energy is from the elements' crystals and O₂ and N₂ molecules, with no correction. The quench is many orders of magnitude faster than any real melt's, and the glass has no hydrogen or pores, so a deposited film may be denser or lighter. This composition may crystallise or unmix when it is really melted.", "check_against_measurements": "None of these values has been checked against measurements.", "atoms_in_the_cell": {"Al": 22, "O": 50, "Si": 7, "Y": 2}, "shows_crystalline_order": false, "formation_energy_ev_per_atom": -3.097, "r2scan_gap_ev": 4.071, "hse06_gap_ev": 5.178, "relaxation": {"converged": true, "steps": 7, "energy_change_ev": -0.069, "largest_force_left_ev_per_angstrom": 0.012}, "structure_from_the_learned_potential": {"cubic_cell_side_angstrom": 9.995, "positions_angstrom": {"Al": [[6.157, 4.394, 5.966], [0.68, 9.991, 8.321], [4.303, 0.469, 8.23], [9.068, 8.585, 3.412], [9.324, 1.563, 2.839], [4.787, 9.403, 3.434], [3.779, 5.895, 1.407], [2.547, 1.153, 2.642], [1.165, 5.316, 7.942], [1.456, 7.122, 5.368], [2.306, 2.514, 7.471], [7.626, 0.922, 8.335], [5.429, 2.446, 3.259], [0.606, 7.253, 0.354], [2.983, 0.189, 5.722], [6.281, 6.792, 3.798], [5.975, 1.198, 5.567], [2.573, 8.096, 7.889], [1.155, 4.705, 1.029], [9.409, 5.852, 3.333], [5.129, 5.992, 8.336], [6.638, 4.967, 1.913]], "O": [[0.172, 5.985, 1.775], [1.528, 5.765, 9.627], [1.032, 1.959, 2.99], [2.581, 0.22, 1.166], [9.724, 8.573, 1.64], [4.04, 6.945, 7.227], [4.706, 0.346, 6.416], [7.284, 5.475, 0.409], [5.643, 2.92, 5.066], [7.86, 4.335, 5.782], [2.446, 9.941, 7.508], [3.944, 8.931, 9.187], [7.656, 5.54, 3.254], [7.466, 8.065, 3.672], [0.763, 1.874, 8.393], [2.216, 4.209, 7.076], [9.613, 2.3, 5.737], [9.952, 9.78, 6.699], [4.486, 5.309, 9.855], [6.044, 3.306, 1.834], [5.871, 0.766, 3.84], [8.917, 9.933, 9.173], [3.166, 0.03, 3.906], [4.918, 7.951, 4.432], [0.109, 4.549, 4.356], [9.151, 7.032, 9.35], [2.476, 1.915, 5.784], [3.698, 2.14, 8.533], [7.341, 8.318, 0.563], [7.566, 0.837, 6.417], [8.306, 2.769, 3.591], [9.737, 4.339, 8.071], [1.263, 6.872, 7.098], [0.192, 3.331, 0.525], [6.549, 6.976, 8.439], [1.301, 8.527, 9.19], [2.816, 6.02, 4.86], [4.847, 9.125, 1.749], [3.698, 2.453, 3.047], [5.961, 0.973, 8.768], [2.586, 4.73, 2.06], [9.213, 0.207, 4.186], [5.619, 4.416, 7.626], [8.396, 0.705, 1.634], [2.766, 8.308, 5.7], [0.105, 7.317, 4.228], [5.274, 6.009, 2.444], [8.121, 2.494, 8.905], [5.469, 5.882, 5.266], [2.895, 7.46, 1.187]], "Si": [[9.659, 3.051, 9.004], [9.136, 0.746, 5.748], [8.561, 9.377, 0.729], [3.537, 8.937, 0.82], [8.899, 3.529, 4.899], [4.067, 6.951, 5.498], [7.592, 6.912, 9.657]], "Y": [[5.535, 3.165, 9.447], [2.297, 3.716, 4.344]]}}, "structure_relaxed_by_dft": {"cubic_cell_side_angstrom": 9.995, "positions_angstrom": {"Al": [[6.171, 4.394, 5.994], [0.686, 0.002, 8.332], [4.293, 0.465, 8.238], [9.051, 8.597, 3.419], [9.323, 1.581, 2.821], [4.796, 9.394, 3.435], [3.775, 5.904, 1.403], [2.553, 1.147, 2.643], [1.148, 5.301, 7.906], [1.461, 7.11, 5.345], [2.297, 2.501, 7.458], [7.62, 0.901, 8.364], [5.436, 2.452, 3.274], [0.62, 7.227, 0.323], [2.993, 0.183, 5.708], [6.286, 6.796, 3.801], [5.977, 1.192, 5.579], [2.556, 8.096, 7.847], [1.169, 4.694, 1.008], [9.426, 5.849, 3.311], [5.145, 6.012, 8.352], [6.643, 4.979, 1.916]], "O": [[0.179, 5.968, 1.753], [1.541, 5.739, 9.593], [1.037, 1.954, 3.002], [2.594, 0.239, 1.152], [9.72, 8.585, 1.652], [4.036, 6.933, 7.226], [4.704, 0.348, 6.425], [7.268, 5.484, 0.409], [5.657, 2.92, 5.09], [7.872, 4.34, 5.788], [2.451, 9.955, 7.507], [3.949, 8.926, 9.19], [7.665, 5.559, 3.258], [7.442, 8.1, 3.667], [0.772, 1.872, 8.4], [2.188, 4.183, 7.017], [9.618, 2.316, 5.735], [9.946, 9.802, 6.71], [4.487, 5.317, 9.852], [6.025, 3.322, 1.841], [5.864, 0.769, 3.858], [8.917, 9.918, 9.193], [3.176, 0.02, 3.9], [4.919, 7.945, 4.445], [0.118, 4.553, 4.357], [9.152, 7.022, 9.355], [2.468, 1.895, 5.778], [3.688, 2.143, 8.534], [7.336, 8.313, 0.582], [7.567, 0.847, 6.433], [8.313, 2.785, 3.586], [9.731, 4.324, 8.075], [1.262, 6.852, 7.068], [0.188, 3.324, 0.526], [6.55, 7.01, 8.442], [1.302, 8.512, 9.16], [2.83, 6.019, 4.844], [4.844, 9.129, 1.75], [3.699, 2.449, 3.079], [5.952, 0.976, 8.776], [2.593, 4.724, 2.034], [9.221, 0.22, 4.196], [5.626, 4.424, 7.647], [8.374, 0.711, 1.641], [2.76, 8.303, 5.716], [0.099, 7.321, 4.202], [5.279, 6.026, 2.444], [8.123, 2.476, 8.902], [5.469, 5.863, 5.271], [2.889, 7.47, 1.181]], "Si": [[9.654, 3.043, 9.007], [9.139, 0.767, 5.756], [8.548, 9.371, 0.751], [3.536, 8.941, 0.816], [8.903, 3.541, 4.899], [4.075, 6.939, 5.505], [7.596, 6.915, 9.663]], "Y": [[5.5, 3.178, 9.456], [2.304, 3.69, 4.382]]}}, "run_times": ["a learned potential's quench at 7 K/ps in LAMMPS, 4 melts to a run, 4 runs (400 to 403 atoms): 2,579 to 3,887 s each on 4 vCPUs (AMD EPYC).", "a learned potential's quench of 6 small cells in LAMMPS (81 atoms): 257 s on 4 vCPUs (AMD EPYC).", "r²SCAN relaxation, 6 runs (81 atoms): 14 to 72 s each on 16 vCPUs (Intel Xeon).", "r²SCAN single point, 6 runs (81 atoms): 7 to 16 s each on 16 vCPUs (Intel Xeon).", "HSE06 single point, 6 runs (81 atoms): 18 to 46 s each on 16 vCPUs (Intel Xeon)."]}